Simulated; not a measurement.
{"formula": "Ba8Al3", "space_group": "P-1", "property": "magnetic ground state among collinear orders", "method": {"name": "r²SCAN", "program": "dft", "known_error": "On metals with no moment on V to Ni or in an f shell in our tests, it told rightly whether a magnet has a net moment or is an antiferromagnet in 4 of 7, gave moments to 7 of 18 that have no magnetic order, and made weak magnets' moments several times too large. Its competing phases and elements may have used any of our builds. Put on one zero, their energies agreed within 0.13 meV per atom in nine of ten, but about one magnetic run in fifty ended in another state."}, "notes": ["The moments are spins alone, and a site's is that within a sphere whose radius is about 0.4 of its atom's shortest bond.", "A label such as Ba1 counts that element's sites, in the structure's order.", "The polarisation is averaged over about 0.1 eV."], "caution": "Some of these results are doubtful; see the notes after them.", "structure": {"cell": {"a": 10.603, "b": 10.625, "c": 10.692, "alpha": 98.96, "beta": 100.54, "gamma": 120.03}, "sites": [["Ba", "2i", 0.0348, 0.4368, 0.3349], ["Ba", "2i", 0.0776, 0.7309, 0.1042], ["Ba", "2i", 0.1182, 0.0967, 0.3515], ["Ba", "2i", 0.2297, 0.3564, 0.699], ["Ba", "2i", 0.2982, 0.0043, 0.8904], ["Ba", "2i", 0.3293, 0.3777, 0.1112], ["Ba", "2i", 0.4562, 0.7883, 0.7008], ["Ba", "2i", 0.4642, 0.7968, 0.3491], ["Al", "1a", 0, 0, 0], ["Al", "1h", 0.5, 0.5, 0.5], ["Al", "2i", 0.1735, 0.8327, 0.4969], ["Al", "2i", 0.3232, 0.6612, 0.9707]], "relaxed_in": "r²SCAN", "starting_structure": "a guess, made by putting other elements into another crystal's structure, and relaxing or resizing it with learned potentials"}, "values": {"magnetic_order": "ferromagnetic", "kind_of_order_is_decided_in_this_method": false, "net_moment_μB_per_formula_unit": 0.99, "magnetisation_T": 0.024, "site_moments_μB": {"Ba1": 0.07, "Ba2": 0.05, "Ba3": 0.03, "Ba4": 0.07, "Ba5": 0.04, "Ba6": 0.04, "Ba7": 0.06, "Ba8": 0.05, "Al1": -0.21, "Al2": -0.06, "Al3": -0.12, "Al4": -0.15}, "spin_polarisation_at_fermi_level_percent": 94, "list_of_orders": [{"order": "parallel spins", "energy_meV_per_magnetic_atom": 0}, {"order": "spins opposed in none of the Al1–Al1 pairs at 10.61 Å and half at 10.69 Å", "energy_meV_per_magnetic_atom": 4.7}, {"order": "spins opposed in none of the Al1–Al1 pairs at 10.61 Å and all at 10.69 Å", "energy_meV_per_magnetic_atom": 8.6}, {"order": "spins opposed in all of the Al1–Al1 pairs at 10.61 Å and none at 10.69 Å", "energy_meV_per_magnetic_atom": 11.8}]}, "ground_state": {"method": "r²SCAN", "program": "dft", "energy_above_hull_meV_per_atom": 31}, "notes_on_the_results": {"notes": ["By their coarse meshes of k-points, the list's energies can be several meV off.", "The magnetic order is undecided, since the lowest states are too close to rank with confidence. One of them has opposed spins and no net moment, and the values are for another. DFT often gives a metal weak moments that the real one lacks, so this one's may not be real.", "This is the lowest state found from ten collinear starts. The list's distances and energies, per magnetic atom, are from rougher runs with fewer k-points, on the structure relaxed from parallel spins. With the two compared states relaxed and with the full k-points, the best other state of short period (spins opposed in none of the pairs at 10.61 Å and all at 10.69 Å) lies 6.7 meV per magnetic atom higher. An order that turns over less often, as with two layers up and two down, or unevenly, as with one spin in four, lies closer to parallel spins, at +3.8 meV per magnetic atom with the full k-points, but isn't counted as the best other state. The list leaves out further states, from +12.4 up. The atoms that count as magnetic here are 5/6 of the Al.", "The minority spin has a gap of 0.16 eV, with the Fermi level within 0.05 eV of its upper edge."]}}